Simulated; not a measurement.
{"formula": "LuRuO4", "space_group": "P2_1/c", "property": "lattice thermal conductivity", "of": {"temperature_K": 300}, "method": {"name": "harmonic phonons by finite displacements in r²SCAN", "program": "Our DFT code for the forces and phonopy 4.13 for the interpolation, with our own scripts for the force constants and sums", "known_error": "In our tests of r²SCAN, 11 of 136 crystals with a measured structure had an imaginary mode, and in 7 crystals whose lowest mode was at 20i to 73i cm⁻¹, VASP's lay within 9 cm⁻¹ of it."}, "notes": ["Wavevectors q are in the reciprocal axes of the conventional cell.", "The remaining notes are on the crystal's structure and ground state.", "r²SCAN can choose the wrong magnetic order, or give one to a crystal that really has none."], "caution": "The crystal's structure or ground state is in some doubt; see the notes after the results.", "structure": {"cell": {"a": 7.408, "b": 5.214, "c": 7.298, "beta": 98.72}, "sites": [["Lu", "4e", 0.1527, 0.2176, 0.3892], ["Ru", "4e", 0.337, 0.729, 0.1959], ["O", "4e", 0.1078, 0.5205, 0.176], ["O", "4e", 0.1874, 0.0128, 0.1174], ["O", "4e", 0.3296, 0.6255, 0.9416], ["O", "4e", 0.4341, 0.1025, 0.8055]], "relaxed_in": "r²SCAN", "starting_structure": "a guess, made by putting other elements into another crystal's structure, and relaxing or resizing it with learned potentials"}, "values": {"conductivity_W_per_m_K": null}, "ground_state": {"method": "r²SCAN", "program": "our DFT code", "energy_above_hull_meV_per_atom": 0, "magnetic_order": "antiferromagnetic"}, "notes_on_the_results": {"notes": ["No conductivity was calculated, since the Boltzmann equation needs every phonon to be real.", "There are imaginary modes at 1 of the 9 wavevectors that were calculated. The lowest calculated mode is 10i cm⁻¹ at q = (1/4, 0, 0). It has 54% of its kinetic energy on Lu, 28% on Ru and 18% on O, and moves the atoms mostly along b. So the crystal would probably distort at 0 K, unless zero-point motion prevents it. Heat can make such a structure stable, which harmonic phonons can't show.", "The remaining notes are on the crystal's structure and ground state.", "Without a U, the gap in r²SCAN of a compound with moments on an open d shell can be several times too narrow.", "The ground state leaves out spin–orbit coupling, which is strong on Ru, and can change or remove the moments, and with them the order and any gap."]}, "run_times": {"this_property": ["Our DFT code, r²SCAN single point, 182 runs (spin-polarised): from 76 s (48 atoms, 96 k-points) to 15 min (96 atoms, 48 k-points) on 16 vCPUs, summing to 17 h.", "Our DFT code, PBEsol+U single point, 3 runs (48 atoms, spin-polarised): from 17 s (18 k-points) to 48 s (96 k-points) on 16 vCPUs (AMD EPYC), summing to 97 s.", "Our DFT code, PBEsol+U relaxation (48 atoms, 36 k-points, spin-polarised, 6 steps): 32 s on 16 vCPUs (AMD EPYC).", "Our DFT code, PBEsol+U single point with band energies, 2 runs (48 atoms, 80 k-points, spin-polarised): 56 s (bands at 15 k-points) and 1.8 min (bands at 101 k-points) on 16 vCPUs (AMD EPYC).", "Our DFT code, PBEsol+U DFPT permittivity and Born charges with their ground state (48 atoms, 48 k-points, further k-points of its own for the field's response, spin-polarised): 8.7 min on 16 vCPUs (AMD EPYC).", "phonopy, phonon spectrum and thermal properties from given force constants (24 atoms): 10 s on 4 vCPUs (AMD EPYC).", "phonopy, phonon density of states from given force constants (24 atoms): 4 s on 4 vCPUs (AMD EPYC).", "Together these used 282 vCPU-hours."]}}